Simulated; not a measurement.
{"title": "A molecule breaks one of a surface atom's bonds (the etchant: HF; the proton's relay: none; the surface: amorphous Si₂N₂O with 1.7 NH₂, 3.4 OH and 3.4 NH per nm²; the site: 2; the bond: to *O (a back bond); the atom's end groups: F₂; the atom's bonds to the solid: 2; the earlier steps: 1 × HF)", "sort": "a molecule breaks one of a surface atom's bonds", "series": [{"series": "A molecule breaks one of a surface atom's bonds (the proton's relay: none; the surface: amorphous Si₂N₂O with 1.7 NH₂, 3.4 OH and 3.4 NH per nm²; the site: 2; the bond: to *O (a back bond); the atom's end groups: F₂; the atom's bonds to the solid: 2; the earlier steps: 1 × HF)", "what_changes": "the etchant", "here": "HF"}, {"series": "A molecule breaks one of a surface atom's bonds (the etchant: HF; the surface: amorphous Si₂N₂O with 1.7 NH₂, 3.4 OH and 3.4 NH per nm²; the site: 2; the bond: to *O (a back bond); the atom's end groups: F₂; the atom's bonds to the solid: 2; the earlier steps: 1 × HF)", "what_changes": "the proton's relay", "here": "none"}, {"series": "A molecule breaks one of a surface atom's bonds (the etchant: HF; the proton's relay: none; the atom's end groups: F₂; the atom's bonds to the solid: 2; the earlier steps: 1 × HF; the kind of bond: one to the solid)", "what_changes": "the surface and its site, and where an atom has unlike bonds the one that breaks", "here": "amorphous Si₂N₂O with 1.7 NH₂, 3.4 OH and 3.4 NH per nm²; site 2; (*O)₂SiF₂; bond to *O (a back bond)"}, {"series": "A molecule breaks one of a surface atom's bonds (the etchant: HF; the proton's relay: none; the surface: amorphous Si₂N₂O with 1.7 NH₂, 3.4 OH and 3.4 NH per nm²; the site: 2; the atom's end groups at first: F; the kind of bond: one to the solid; the earlier steps' gas: HF)", "what_changes": "the number of earlier steps on that atom, and where an atom has unlike bonds the one that breaks", "here": "1, (*O)₂SiF₂, bond to *O (a back bond)"}], "method": "The structures were to be converged with r²SCAN+rVV10 on a slab, in VASP 6.6.1, after any search for them with a learned potential.", "no_result": "An earlier step's product didn't relax, or didn't hold together, in DFT. ", "run_times": ["r²SCAN+rVV10 relaxation in VASP, with the learned potential PET-MAD choosing the steps (113 atoms): 473 s on 16 vCPUs (AMD EPYC).", "r²SCAN+rVV10 single point in VASP, after a rough start in RPBE, 3 runs (113 to 115 atoms): 223 to 973 s each on 32 vCPUs (AMD EPYC, Intel Xeon).", "search for the lowest product with the learned potential PET-MAD and D3(BJ) (115 atoms): 600 s on 16 vCPUs (AMD EPYC).", "r²SCAN+rVV10 relaxation in VASP, with the learned potential PET-MAD choosing the steps, 2 runs (113 to 115 atoms): 249 to 368 s each on 32 vCPUs (AMD EPYC).", "r²SCAN+rVV10 relaxation of a molecule in VASP, with the learned potential PET-MAD choosing the steps (2 atoms): 112 s on 8 vCPUs (AMD EPYC).", "r²SCAN+rVV10 single point of a molecule in VASP, after a rough start in RPBE (2 atoms): 94 s on 8 vCPUs (AMD EPYC)."]}